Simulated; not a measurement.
{"reaction": "SiH2Cl2 + CH3CH(CH3)OH → SiHCl2OCH(CH3)2 + H2", "what": "Protolysis in the gas: the CH3CH(CH3)O of CH3CH(CH3)OH takes the place of H on Si, and that leaves with its H.", "about": "One reaction of two uncharged molecules in the gas. The first is a precursor for atomic layer or chemical vapour deposition, a fragment of one or the product of its earlier exchanges, and the other a co-reactant, etchant, by-product or radical that it may meet. Such reactions run where doses overlap, and are only analogues of those on a surface. The reaction was listed by rule, so the same pair may react faster in another way, and its molecules may never have been made. Each is taken as a monomer, though some, such as BH3 and many of Al's, dimerise. Formulas show which atoms are joined, and no multiple bonds.", "method": {"program": "PySCF 2.15.1, in Gaussian basis sets with density fitting. Elements beyond Kr have scalar-relativistic core potentials, and lighter ones no relativity.", "search": "The learned potential OrbMol-v2 searched each molecule's shapes, conformers and spins. It sought the path from random guesses with the bonds half made, and by drawing the free molecules together, and followed each saddle down on both sides. Isomers of one complex are taken to interconvert freely.", "structures": "The lowest few forms of each molecule and the lowest path's saddles were relaxed in ωB97X-D3(BJ), in def2-TZVP with def2-SVP on C and H. So were that path's intermediates, and the reactants' complex and the deepest one where the potential binds them by over 34 kJ/mol, in one whole spin. That functional also gave the harmonic vibrations (by finite differences), the dipoles, the Mayer bond orders and the Hirshfeld charges, whose free atoms are spherical, spin-restricted Hartree–Fock ones.", "energies": "Single points on those structures in def2-TZVPD, with no counterpoise correction. ωB97M-V is the main method, and each molecule has the spin that is lowest in it. Open shells are unrestricted, and so is a singlet saddle, pair's complex or molecule with a partly filled d shell, where ωB97X-D3(BJ) finds that lower. Those states were tested for stability only in that functional, from which the others start. The d⁰ molecules of Cr, Ru and Os were tested too, unless a doubt says otherwise, but are taken as open shells only where all four functionals prefer that by 8 kJ/mol or more, since exact exchange favours it. Other singlet molecules are restricted and untested. r²SCAN has no exact exchange, and usually puts barriers too low. Spin–orbit coupling is left out, but for the levels of free O, OH and halogen atoms, which are from separate first-order PBE0 runs in our DFT code.", "CCSD(T)": "On restricted Hartree–Fock orbitals with a frozen core, in def2-TZVPP, plus MP2's change on going to def2-QZVPP. It isn't extrapolated to a complete basis. Transition metals' outer s and p shells, and the d shells of Ga to Br and In to I, are correlated in these valence bases with no counterpoise correction, which overbinds their saddles and complexes (by up to 26 kJ/mol, or 39%, in a few tests in MP2).", "thermal_terms": "Ideal gases at 1 bar, of rigid rotors with unscaled harmonic vibrations, each in one conformer. The entropy of modes under about 100 cm⁻¹ is damped by Grimme's formula. All the methods share these terms.", "rates": "Transition-state theory from the free reactants over each saddle, with Eckart's tunnelling. That is in series with their meeting, as hard spheres 5 Å across, and with the products' parting, by detailed balance with such a meeting (or for a single product, with its falling apart at kT/h). They're forward rates, in the limit of high pressure, with any complex in a steady state. An error of 10 kJ/mol changes one eightfold at 300 °C. The shared entropies' error can be tenfold too, and isn't in the spread."}, "known_errors": ["Against measurements on small molecules, ωB97M-V missed three of our five marks. Its reaction enthalpies are off by 7 kJ/mol on average (8%) in 27 cases with no transition metal, which passed, and by 20 (24%) in 14 with one, which missed. Its 16 rates of abstraction are off threefold on average, which passed. Its 12 other rates are off twentyfold, and their changes between like cases by 106%, which missed. The worst are its only two of transition metals: Ti(NMe2)4 with NH3 is ten million times too slow, for no known reason, and Fe(CO)4 with H2, which changes spin, 20,000 times too fast. Its 20 activation energies are off by 7 kJ/mol (42%), which missed. In that order CCSD(T), which lacks that Ti case, is off by 6%, 16%, elevenfold, eightfold and 21%. Four more cases have no calculated rate. Nearly all the rates are of silanes and germanes, and none is of Mo, W, Ru, Rh or Ir, nor of an exchange between centres, a silylation, an addition to an oxo or a transfer of O.", "In 47 random cases with a rate, most of them small, a separate search from other random starts gave one over ten times higher in 1 (2%), by 300,000 times, and over ten times lower in 2.", "DFT refines only the potential's lowest saddle for a stage, unless that fails. "], "molecules": {"SiH2Cl2": {"spin": "singlet", "reacting_bonds": ["Si–H 1.47 Å, order 0.94"], "charges_e": ["Si +0.35"], "dipole_D": 1.23, "symmetry_number": 2}, "CH3CH(CH3)OH": {"spin": "singlet", "reacting_bonds": ["H–O 0.96 Å, order 0.98"], "dipole_D": 1.7, "symmetry_number": 1}, "SiHCl2OCH(CH3)2": {"spin": "singlet", "reacting_bonds": ["Si–O 1.61 Å, order 1.27"], "charges_e": ["Si +0.41"], "dipole_D": 1.74, "symmetry_number": 1}, "H2": {"spin": "singlet", "reacting_bonds": ["H–H 0.76 Å, order 1.00"], "dipole_D": 0.0, "symmetry_number": 2}}, "reaction_enthalpy_at_298_K_kJ_mol": {"ωB97M-V": -112.7, "PW6B95-D3(BJ)": -111.0, "PBE0-D3(BJ)": -104.5, "r²SCAN-D4": -116.4, "CCSD(T)": -112.2, "range": "11.9 kJ/mol, 11% of their mean size", "signs": "agree"}, "of_which_zero_point_kJ_mol": -17.7, "reaction_entropy_at_298_K_J_mol_K": -57.9, "ωB97M-V_reaction_free_energy_at_1_bar_kJ_mol": {"100 °C": -90.4, "200 °C": -84.0, "300 °C": -77.8, "400 °C": -71.7}, "paths": [{"whole_spin": "singlet", "tries": 176, "path": "The lowest found. A lower one may exist.", "stages": [{"saddle_between": "the reactants' complex and the products' complex, by descents on the potential, whose saddle is like this one", "imaginary_mode_cm-1": "1346i", "enthalpy_over_the_free_reactants_at_298_K_kJ_mol": {"ωB97M-V": 101.2, "PW6B95-D3(BJ)": 100.2, "PBE0-D3(BJ)": 93.8, "r²SCAN-D4": 88.3, "CCSD(T)": 110.3, "range": "22.0 kJ/mol, 22% of their mean size", "signs": "agree"}, "of_which_zero_point_kJ_mol": -5.9, "entropy_at_298_K_J_mol_K": -178.6, "parting": ["Si–H 1.72 Å, order 0.57", "H–O 1.13 Å, order 0.49"], "forming": ["Si–O 1.77 Å, order 0.79", "H–H 1.14 Å, order 0.35"], "other_bonds_between_the_two": ["Si–H 1.89 Å, order 0.18"], "charge_on_the_first_reactants_atoms_e": -0.18, "structure_Å": "Cl 0.00 0.00 0.00; Si 2.03 -0.25 -0.55; H 3.74 -0.47 -0.55; H 2.20 1.06 -1.19; Cl 1.84 -1.88 -1.78; C 2.85 -1.05 3.45; H 3.83 -1.52 3.29; H 3.00 0.03 3.64; H 2.39 -1.50 4.35; C 1.94 -1.26 2.25; H 0.98 -0.75 2.40; C 1.71 -2.72 1.90; H 2.67 -3.22 1.67; H 1.05 -2.81 1.02; H 1.24 -3.24 2.74; O 2.54 -0.56 1.12; H 3.51 -0.71 0.54"}]}], "rates": {"°C": [100, 200, 300, 400], "log10_rate_constant_cm3_per_molecule_and_s": {"ωB97M-V": [-29.4, -26.5, -24.6, -23.2], "PW6B95-D3(BJ)": [-29.2, -26.4, -24.5, -23.1], "PBE0-D3(BJ)": [-28.3, -25.7, -23.9, -22.6], "r²SCAN-D4": [-27.6, -25.1, -23.4, -22.2], "CCSD(T)": [-30.6, -27.5, -25.4, -23.9], "range": [3.0, 2.4, 2.0, 1.7]}, "ωB97M-V_log10_chance_per_collision": [-19.9, -17.1, -15.3, -13.9], "ωB97M-V_limited_at_300_°C_by": "a saddle", "ωB97M-V_tunnelling_factor_at_the_highest_saddle": [4.2, 2.2, 1.7, 1.5]}, "run_times": ["search over shapes, conformers and spins, with the learned potential OrbMol-v2, 4 runs (2 to 15 atoms): 12 to 55 s each on 4 vCPUs (AMD EPYC, Intel Xeon).", "ωB97X-D3(BJ) relaxations and vibrations, and single points in four functionals, in PySCF, 3 runs (2 to 12 atoms): 8 to 201 s each on 4 vCPUs (AMD EPYC).", "ωB97X-D3(BJ) relaxations and vibrations, and single points in four functionals, in PySCF (15 atoms): 761 s on 8 vCPUs (AMD EPYC).", "search for a reaction's path, with the learned potential OrbMol-v2, 2 runs (17 atoms): 375 to 553 s each on 16 vCPUs (AMD EPYC).", "ωB97X-D3(BJ) saddle search and vibrations, and single points in four functionals, in PySCF (17 atoms): 846 s on 8 vCPUs (AMD EPYC).", "CCSD(T) in a triple-zeta basis, and MP2 in that and a quadruple-zeta one, in PySCF, 2 runs (15 to 17 atoms): 1,893 to 2,910 s each on 16 vCPUs (AMD EPYC, Intel Xeon).", "CCSD(T) in a triple-zeta basis, and MP2 in that and a quadruple-zeta one, in PySCF, 2 runs (2 to 5 atoms): 4 to 63 s each on 4 vCPUs (AMD EPYC).", "CCSD(T) in a triple-zeta basis, and MP2 in that and a quadruple-zeta one, in PySCF (12 atoms): 253 s on 8 vCPUs (Intel Xeon)."]}